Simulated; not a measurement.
{"formula": "CmH2At", "space_group": "R-3m", "property": "effective masses", "method": {"name": "r²SCAN+rVV10 without spin–orbit coupling or phonons, as the bare bands' conductivity masses, averaged over each edge's carriers at 300 K", "program": "The DFT code and BoltzTraP2 26.3.1", "known_error": "We have no test on magnets or on f bands, whose masses depend strongly on the functional."}, "notes": ["A carrier's mass is the harmonic mean over directions.", "The distance to the next band is the least at one k-point, among the states within 0.1 eV of the edge.", "The masses are averaged over magnetic domains.", "The moments are held in their order, which a real crystal may have lost at 300 K. Another order, even of nearly the same energy, can halve or double a heavy mass.", "In reality an actinide's 5f bands are much changed by spin–orbit coupling and by correlation, which are left out, so the figures for any edge that is made of them are only a rough guide.", "The remaining notes are on the crystal's structure and ground state.", "Nearly all the compounds of At and Cm from which the hull is built are copies of like elements' compounds, so a missing competing phase is likelier than usual.", "Spin–orbit coupling, left out unless a result names it, is strong in At. In our r²SCAN tests it raised four astatides' formation energies by 0.2 eV per At atom, lowered KAtF₄'s by as much, and narrowed the astatides' gaps by up to 0.9 eV.", "The gap in r²SCAN+rVV10 is typically 20 to 30% too narrow, by our tests.", "With spin–orbit coupling a gap in r²SCAN+rVV10 is usually too narrow, so it needn't be nearer the real one than the gap without.", "r²SCAN+rVV10 can choose the wrong magnetic order, or give one to a crystal that really has none."], "structure": {"cell": {"a": 3.964, "c": 34.158}, "sites": [["Cm", "6c", 0, 0, 0.1197], ["H", "6c", 0, 0, 0.1863], ["H", "6c", 0, 0, 0.4573], ["At", "6c", 0, 0, 0.281]], "relaxed_in": "r²SCAN+rVV10", "starting_structure": "a guess, made by putting other elements into another crystal's structure, with its cell estimated from like compounds, by learned potentials and a fit to DFT's volumes"}, "values": {"electron_mass_mₑ": 2.9, "electron_masses_by_direction_mₑ": {"in the ab plane": 2.2, "along c": 9.5}, "electron_density_of_states_mass_mₑ": 5.4, "effective_density_of_conduction_states_at_300_K_per_cm3": 3.2e+20, "distance_to_the_next_conduction_band_of_its_spin_eV": 0.05, "hole_mass_mₑ": 0.91, "hole_masses_by_direction_mₑ": {"in the ab plane": 0.62, "along c": 15}, "hole_density_of_states_mass_mₑ": 3.0, "effective_density_of_valence_states_at_300_K_per_cm3": 1.3e+20, "distance_to_the_next_valence_band_of_its_spin_eV": 0.14}, "ground_state": {"method": "r²SCAN+rVV10", "program": "dft", "energy_above_hull_meV_per_atom": 3, "magnetic_order": "antiferromagnetic"}, "notes_on_the_results": {"notes": ["The magnetic cell is twice as large as the crystal's primitive cell. That folds the bands, so the next band can be the same one, brought from another wavevector."]}, "run_times": {"this_property": ["r²SCAN+rVV10 single point with band energies, 7 runs (16 atoms, 196 k-points, spin-polarised): from 31 s (bands at 2 k-points) to 2.2 min (bands at 284 k-points) on 16 vCPUs, summing to 9.7 min.", "BoltzTraP2, band interpolation and Boltzmann transport (16 atoms, 22 bands, 620 irreducible k-points): 42 s on 4 vCPUs (Intel Xeon).", "Together these used 2.6 vCPU-hours."]}}